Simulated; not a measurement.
{"formula": "Ba6Bi2Al12O27", "space_group": "R3", "property": "effective masses", "method": {"name": "r²SCAN without spin–orbit coupling or phonons, as the bare bands' conductivity masses, averaged over each edge's carriers at 300 K", "program": "The DFT code and BoltzTraP2 26.3.1"}, "notes": ["A carrier's mass is the harmonic mean over directions.", "The distance to the next band is the least at one k-point, among the states within 0.1 eV of the edge.", "A density-of-states mass gives the effective density of states at 300 K, and can lie under the conductivity mass where a band isn't parabolic.", "Spin–orbit coupling on its heavy atoms can change the masses markedly.", "Values are capped at 50 mₑ. A heavier mass is only rough, and the interpolation's noise can make it far too light.", "Coordinates of k are in the reciprocal axes of the conventional cell.", "The remaining notes are on the crystal's structure and ground state.", "With spin–orbit coupling a gap in r²SCAN is usually too narrow, so it needn't be nearer the real one than the gap without."], "caution": "Some of these results are doubtful; see the notes after them.", "values": {"electron_mass_mₑ": 2.0, "electron_masses_by_direction_mₑ": {"in the ab plane": 3.7, "along c": 1.0}, "electron_density_of_states_mass_mₑ": 3.3, "effective_density_of_conduction_states_at_300_K_per_cm3": 1.5e+20, "conduction_bottom_at": "zone-boundary point k = (0.5, 0.5, 0)", "distance_to_the_next_conduction_band_eV": 0.02, "hole_mass_mₑ": 12, "hole_masses_by_direction_mₑ": {"in the ab plane": "over 50", "along c": 4.2}, "hole_density_of_states_mass_mₑ": 11, "effective_density_of_valence_states_at_300_K_per_cm3": 8.6e+20, "valence_top_at": "Γ", "distance_to_the_next_valence_band_eV": 0.29}, "structure": {"cell": {"a": 18.241, "c": 7.383}, "sites": [["Ba", "9b", 0.0808, 0.517, 0], ["Ba", "9b", 0.1878, 0.7721, 0.8231], ["Bi", "3a", 0, 0, 0.0215], ["Bi", "3a", 0, 0, 0.432], ["Al", "9b", 0.0163, 0.2772, 0.9434], ["Al", "9b", 0.0719, 0.682, 0.2079], ["Al", "9b", 0.0798, 0.885, 0.7808], ["Al", "9b", 0.1918, 0.0792, 0.7097], ["O", "9b", 0.015, 0.7242, 0.3131], ["O", "9b", 0.0243, 0.1422, 0.6389], ["O", "9b", 0.0551, 0.3754, 0.837], ["O", "9b", 0.0615, 0.592, 0.3146], ["O", "9b", 0.0816, 0.5127, 0.6184], ["O", "9b", 0.089, 0.0041, 0.2302], ["O", "9b", 0.137, 0.3969, 0.5049], ["O", "9b", 0.1441, 0.1211, 0.8584], ["O", "9b", 0.181, 0.7594, 0.2011]], "relaxed_in": "r²SCAN", "starting_structure": "a guess, made by putting other elements into another crystal's structure, and relaxing or resizing it with learned potentials"}, "ground_state": {"method": "r²SCAN", "program": "dft", "energy_above_hull_meV_per_atom": 0, "magnetic_order": "none"}, "notes_on_the_results": {"notes": ["The valence band comes within 0.02 eV of its top at the zone-boundary point k = (0.5, 0.5, 0) too.", "Holes, whose edge lies at Γ: 210 mₑ in the ab plane and 4.25 along c, with a harmonic mean of 12.3. Their band comes within 0.02 eV of that edge at the zone-boundary point k = (0.5, 0.5, 0), where the gap counts as direct. Their density-of-states mass, with all bands and valleys, is 10.5 mₑ. At the edge's own wavevector, the next band lies 0.46 eV lower. Among the states within 0.1 eV of the edge, that vertical distance falls to about 0.29 eV.", "The remaining notes are on the crystal's structure and ground state.", "The ground state's band edges weren't searched for again with spin–orbit coupling, so its gap with that may be too wide.", "Without spin–orbit coupling, a wide gap in r²SCAN of an oxide of Bi is typically within about 10% of the measured edge of absorption."], "on_the_method": {"known_error": "We have no test on bands as narrow as its holes', whose masses depend strongly on the functional, and whose real carriers often hop as small polarons."}}, "run_times": {"this_property": ["r²SCAN single point with band energies, 5 runs (47 atoms, 3×3×3 k-mesh): from 26 s (bands at 22 k-points) to 4.1 min (bands at 320 k-points) on 16 vCPUs (AMD EPYC), summing to 11 min.", "BoltzTraP2, band interpolation and Boltzmann transport (47 atoms, 5 bands, 230 irreducible k-points): 4 s on 4 vCPUs (AMD EPYC).", "Together these used 3.0 vCPU-hours."]}}